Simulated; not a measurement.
{"series": "Adsorption of CH4 on H-ended (100) faces", "what_changes": "the semiconductor", "about": "These values are gathered from the members' own records, and the series may have further members that aren't given here. A pair of members is compared in the methods that have both. The methods disagree on it if two put it in opposite orders, each by more than any stated margin, and it's otherwise too close to tell if one is within that margin. Signs are counted likewise. A percentage is null where the mean size is within the margin. Agreement between methods doesn't show that they're right.", "quantities": [{"quantity": "adsorption energy, in eV", "methods_and_checks": ["Plane-wave PAW DFT, with one adsorbate in a periodic slab's cell. A learned potential proposed the poses, r²SCAN+rVV10 relaxed the best, and the other functionals took its lowest structure, which they relaxed again on metals and left as it was elsewhere, so another form may be lower in them. Each value is for the lowest structure found in which the adsorbate stays whole, counted from the clean slab and the free adsorbate, and is negative for binding. A member that reacted in every start, or in effect in its lowest structure, is missing. Reactions weren't searched for and no barrier was calculated, so a member with no remark on a lower product may be only metastable too. Members can also differ in their cell, as each one's coverage shows, and unlike surfaces in their slab's thickness and in how fully they're ended."], "members": [{"member": "diamond(100)-(2×1), with one H on each dimer atom", "note": "1.0 per nm²; no bond to the surface; its class is unchecked against measurements", "r²SCAN+rVV10": -0.11, "rev-vdW-DF2": -0.1, "RPBE-D3": -0.12, "HSE06-D3": -0.12, "ωB97M-V": -0.13}, {"member": "Si(100)-(2×1), with one H on each dimer atom", "note": "0.8 per nm²; no bond to the surface; its class is unchecked against measurements", "r²SCAN+rVV10": -0.12, "rev-vdW-DF2": -0.12, "RPBE-D3": -0.13, "HSE06-D3": -0.16, "ωB97M-V": -0.16}, {"member": "Si₀.₅Ge₀.₅(100)-(2×1), with one H on each dimer atom", "note": "0.8 per nm²; no bond to the surface; its class is unchecked against measurements", "r²SCAN+rVV10": -0.13, "rev-vdW-DF2": -0.13, "RPBE-D3": -0.14, "HSE06-D3": -0.18, "ωB97M-V": -0.17}, {"member": "Ge(100)-(2×1), with one H on each dimer atom", "note": "0.8 per nm²; no bond to the surface; its class is unchecked against measurements", "r²SCAN+rVV10": -0.13, "rev-vdW-DF2": -0.12, "RPBE-D3": -0.14, "HSE06-D3": -0.18, "ωB97M-V": -0.17}, {"member": "GaAs(100)-(2×2), ending in As dimers with one H each", "note": "0.8 per nm²; no bond to the surface; its class is unchecked against measurements", "r²SCAN+rVV10": -0.16, "rev-vdW-DF2": -0.14, "RPBE-D3": -0.17, "HSE06-D3": -0.21, "ωB97M-V": -0.2}, {"member": "InP(100)-(2×2), ending in P dimers with one H each", "note": "0.7 per nm²; no bond to the surface; its class is unchecked against measurements", "r²SCAN+rVV10": -0.21, "rev-vdW-DF2": -0.17, "RPBE-D3": -0.2, "HSE06-D3": -0.24, "ωB97M-V": -0.25}], "agreement": {"margin": 0.05, "all methods": {"on_each_member's_sign": {"agree": 6, "disagree": 0}, "on_each_pair's_order": {"agree": 1, "disagree": 0, "too_close_to_tell": 14}}, "rev-vdW-DF2 against r²SCAN+rVV10": {"on_each_member's_sign": {"agree": 6, "disagree": 0}, "on_each_pair's_order": {"agree": 1, "disagree": 0, "too_close_to_tell": 14}, "mean_difference": 0.0133, "mean_absolute_difference_as_percent_of_the_mean_size": 9.3, "mean_absolute_difference_in_changes_between_members_as_percent_of_their_mean_size": null}, "RPBE-D3 against r²SCAN+rVV10": {"on_each_member's_sign": {"agree": 6, "disagree": 0}, "on_each_pair's_order": {"agree": 4, "disagree": 0, "too_close_to_tell": 11}, "mean_difference": -0.00667, "mean_absolute_difference_as_percent_of_the_mean_size": 7.0, "mean_absolute_difference_in_changes_between_members_as_percent_of_their_mean_size": null}, "HSE06-D3 against r²SCAN+rVV10": {"on_each_member's_sign": {"agree": 6, "disagree": 0}, "on_each_pair's_order": {"agree": 4, "disagree": 0, "too_close_to_tell": 11}, "mean_difference": -0.0383, "mean_absolute_difference_as_percent_of_the_mean_size": 26.7, "mean_absolute_difference_in_changes_between_members_as_percent_of_their_mean_size": null}, "ωB97M-V against r²SCAN+rVV10": {"on_each_member's_sign": {"agree": 6, "disagree": 0}, "on_each_pair's_order": {"agree": 4, "disagree": 0, "too_close_to_tell": 11}, "mean_difference": -0.0367, "mean_absolute_difference_as_percent_of_the_mean_size": 25.6, "mean_absolute_difference_in_changes_between_members_as_percent_of_their_mean_size": null}}}]}